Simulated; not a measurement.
{"material": "C2/m NbTe₂(20-1) on Pnma MoO₃(100)", "family": "metals on semiconductors and insulators", "design": {"substrate": "MoO3", "film": "NbTe2", "fit": 1}, "method": "One abrupt interface between two stoichiometric slabs in vacuum, at 0 K, with the film strained to the substrate. Indices are on the axes of each space group's standard setting. Each crystal was relaxed beforehand in r²SCAN+rVV10 in VASP. The learned potential PET-MAD ranked its faces and endings, and with D3 chose the arrangement, and but for magnetic metals and some other magnets set the film's thinning and inner displacements and each slab's far face, which DFT holds as they are. r²SCAN+rVV10 in our DFT code (PAW, 480 eV, dipole correction) relaxed up to 6 Å on each side of the interface, and the same atoms of each slab alone, for up to three pairs of endings. The values are those of the pair with the highest work of separation less the cost of its two cuts, which is the potential's less what the bare slabs gain in DFT. Band edges are those of the unstrained bulk crystals in HSE06, plus any spin–orbit shift from r²SCAN in VASP, lined up by the atoms' potentials in each slab's middle, and followed to the interface along any field there.", "check_against_measurements": {"summary": "The barriers were compared with published measurements on 249 pairs, whatever face was measured and with a pair's two barriers related by its measured gap, and were 0.45 eV off for electrons and 0.53 for holes (root mean square), with the largest misses on wide gaps. Their differences between two substrates under one metal beat predicting none, though for electrons only narrowly without the gaps of over 5 eV, but those between two metals on one substrate didn't: they were 0.44 eV off against 0.38, though 70% of those measured at 0.2 eV or more had the right sign. The works were compared with those of 62 pairs, mostly from liquid drops on ceramics or glass and then raised by 28% (the median by which the solid metals' calculated surface energies exceed their liquids' measured surface tensions), and were 0.76 J/m² too high on average, most of all on nitrides, SiC and diamond, and their differences were worse than predicting none (1.04 against 0.54 J/m²). The dipole is unchecked. Where two metals' barriers were calculated to differ by 0.65 eV or more, the measured difference was typically a third of that, so a ranking of metals is the calculation's, and may not hold in real contacts. The 25 electron barriers that were calculated at 0.6 eV or less, with 1.5 eV or more for holes, were 0.5 eV too low on average. About a fifth of the library was added after this comparison: most of its magnets, ordered alloys and semimetals, every crystal of over 24 atoms, and those with Pr, Nd or a noble gas. Eleven electron barriers with those metals, seven of them Cr's, were then 0.77 eV off, or 0.43 without Cr on BN, which was 2.2 eV too low. Three more were stopped unfinished.", "properties": {"electron barrier": {"bar": "missed, with an error in a change of substrate of 0.63 eV, against a bar of 0.40 and 1.31 for predicting no change", "least_change_taken_as_resolved": "0.65 eV"}, "hole barrier": {"bar": "missed, with an error in a change of substrate of 0.80 eV, against a bar of 0.40 and 1.71 for predicting no change", "least_change_taken_as_resolved": "0.8 eV"}}, "failed": {"a barrier's change between two metals on one substrate": "an error of 0.44 eV, against a bar of 0.40 and 0.38 for predicting no change", "work of separation": "an error in a change of 1.04 J/m², against a bar of 0.45 and 0.54 for predicting no change"}}, "known_limit": "Against measurements of liquid metals on crystals with a gap, this method's works of separation did worse than predicting no change. They are those of ideal, clean faces, and can be many times the measured ones, above all on diamond, SiC and nitrides.", "warnings": ["Nothing tests how far the two crystals would react in time, or whether this interface could be grown. Other faces, endings or oxygen contents can give very different values."], "caution": "Some of these results are doubtful; see the notes after them.", "substrate": {"formula": "MoO3", "space_group": "Pnma", "lattice_lengths_A": [13.616, 3.687, 3.901], "face": "(100)", "cells_in_the_ending": 1, "outer_planes_before_relaxing": "O, MoO at 1.8 Å, O at 2.2 Å", "on_the_relaxed_bare_face": "each element's outermost atom lies at a depth of 0.0 Å for O and 1.7 Å for Mo", "hse06_gap_eV": 3.2, "r2scan_rvv10_gap_without_spin_orbit_coupling_eV": 2.25, "spin_orbit_coupling_included": true, "bare_ionisation_energy_eV": 9.53, "bare_electron_affinity_eV": 6.33}, "film": {"formula": "NbTe2", "space_group": "C2/m", "lattice_lengths_A": [14.805, 3.678, 9.427], "face": "(20-1)", "cells_in_the_ending": 1, "outer_planes_before_relaxing": "Te₂, Te at 0.6 Å, Nb₃ at 2.0 Å", "on_the_relaxed_bare_face": "each element's outermost atom lies at a depth of 0.0 Å for Te and 1.9 Å for Nb", "note": "The lattice lengths are the unstrained crystal's, and the bare levels the strained film's.", "bare_work_function_eV": 5.08}, "fit": "2 cells of NbTe₂(20-1) on 5 of MoO₃(100), with [010] along [010], in 71.9 Å² and 156 atoms; the film is strained by +0.2% and +0.2% in the plane and +0.0% along its normal", "values": {"electron_barrier_eV": 0.29, "hole_barrier_eV": 2.91, "work_of_separation_J_per_m2": 0.26, "shortest_distance_across_A": 3.08, "interface_dipole_eV": -1.54}, "standard_errors": {"electron_barrier_eV": 0.2, "hole_barrier_eV": 0.2, "interface_dipole_eV": 0.2}, "definitions": {"electron_barrier_eV": "The substrate's conduction edge less the Fermi level.", "hole_barrier_eV": "The Fermi level less the substrate's valence edge.", "work_of_separation_J_per_m2": "The energy to part the interface into two relaxed slabs, with the film still strained.", "shortest_distance_across_A": "The shortest distance between an atom of the substrate and one of the film.", "interface_dipole_eV": "How far joining raises the film's levels against the substrate's, from where a common vacuum level puts them.", "standard_errors": "Rough allowances for tied endings, a field in a slab, charge in r²SCAN's bands or a semimetal's gap on the k-mesh. They aren't statistical, and leave out the method's own error."}, "search": ["the learned potential PET-MAD, with D3's dispersion, relaxed 32 placings, and has a work of separation of 0.32 J/m² for this one", "MoO₃ ends, before relaxing and in one cell of its face, in O, MoO at 1.8 Å, O at 2.2 Å", "NbTe₂ ends, before relaxing and in one cell of its face, in Te₂, Te at 0.6 Å, Nb₃ at 2.0 Å"], "other_endings": [], "bonding": "shortest distance across 3.08 Å (Te–O, the film's atom first); contacts within 1.17 times their covalent radii and 0.7 Å of both atoms' shortest: none", "structure": {"cell_A": [[3.687, 0.0, 0.0], [0.0, 19.507, 0.0], [0.0, 0.0, 46.08]], "symbols": "O Mo O O O O Mo O O Mo O O O O Mo O O Mo O O O O Mo O O Mo O O O O Mo O O Mo O O O O Mo O O Mo O O O O Mo O O Mo O O O O Mo O O Mo O O O O Mo O O Mo O O O O Mo O O Mo O O O O Mo O O Mo O O O O Mo O O Mo O O O O Mo O O Mo O O O O Mo O O Mo O O O O Mo O O Mo O O O O Mo O Te Te Te Nb Nb Nb Te Te Te Te Te Te Nb Nb Nb Te Te Te Te Te Te Nb Nb Nb Te Te Te Te Te Te Nb Nb Nb Te Te Te", "substrate_atoms": 120, "positions_from_the_learned_potential_A": [[0.92, 0.11, 6.52], [0.92, 0.28, 8.18], [0.92, 2.02, 8.39], [2.76, 19.49, 8.72], [0.92, 3.9, 10.55], [2.76, 1.88, 10.85], [2.76, 3.61, 11.08], [2.77, 3.77, 12.75], [0.92, 1.82, 13.34], [0.92, 1.65, 15.01], [0.92, 3.82, 15.23], [2.77, 1.95, 15.54], [0.92, 1.95, 17.36], [2.77, 0.08, 17.67], [2.77, 2.25, 17.89], [2.77, 2.08, 19.55], [0.92, 0.13, 20.15], [0.92, 0.29, 21.81], [0.92, 2.02, 22.06], [2.76, 19.5, 22.36], [0.93, 3.91, 24.2], [2.76, 1.88, 24.57], [2.77, 3.62, 24.71], [2.79, 3.83, 26.39], [0.92, 4.01, 6.52], [0.92, 4.18, 8.18], [0.92, 5.92, 8.39], [2.76, 3.89, 8.72], [0.92, 7.8, 10.55], [2.76, 5.78, 10.85], [2.76, 7.51, 11.08], [2.77, 7.67, 12.75], [0.92, 5.72, 13.34], [0.92, 5.55, 15.01], [0.92, 7.72, 15.23], [2.77, 5.85, 15.54], [0.92, 5.85, 17.36], [2.77, 3.98, 17.67], [2.77, 6.15, 17.89], [2.77, 5.99, 19.55], [0.92, 4.04, 20.15], [0.92, 4.19, 21.81], [0.92, 5.92, 22.05], [2.77, 3.9, 22.39], [0.91, 7.81, 24.16], [2.76, 5.8, 24.56], [2.75, 7.54, 24.67], [2.74, 7.84, 26.33], [0.92, 7.92, 6.52], [0.92, 8.09, 8.18], [0.92, 9.82, 8.39], [2.76, 7.79, 8.72], [0.92, 11.71, 10.55], [2.76, 9.68, 10.85], [2.76, 11.41, 11.08], [2.77, 11.57, 12.75], [0.92, 9.62, 13.34], [0.92, 9.45, 15.01], [0.92, 11.62, 15.23], [2.77, 9.75, 15.54], [0.92, 9.75, 17.36], [2.77, 7.89, 17.67], [2.77, 10.05, 17.89], [2.77, 9.89, 19.55], [0.92, 7.94, 20.15], [0.92, 8.1, 21.81], [0.92, 9.83, 22.04], [2.76, 7.79, 22.36], [0.91, 11.71, 24.19], [2.76, 9.68, 24.38], [2.75, 11.39, 24.67], [2.74, 11.47, 26.36], [0.92, 11.82, 6.52], [0.92, 11.99, 8.18], [0.92, 13.72, 8.39], [2.76, 11.69, 8.72], [0.92, 15.61, 10.55], [2.76, 13.58, 10.85], [2.76, 15.31, 11.08], [2.77, 15.47, 12.75], [0.92, 13.52, 13.34], [0.92, 13.36, 15.01], [0.92, 15.52, 15.23], [2.77, 13.65, 15.54], [0.92, 13.66, 17.36], [2.77, 11.79, 17.67], [2.77, 13.95, 17.89], [2.77, 13.79, 19.55], [0.92, 11.84, 20.15], [0.92, 12.0, 21.81], [0.92, 13.73, 22.05], [2.76, 11.71, 22.36], [0.93, 15.59, 24.21], [2.76, 13.57, 24.55], [2.77, 15.3, 24.71], [2.8, 15.5, 26.39], [0.92, 15.72, 6.52], [0.92, 15.89, 8.18], [0.92, 17.62, 8.39], [2.76, 15.59, 8.72], [0.92, 0.0, 10.55], [2.76, 17.49, 10.85], [2.76, 19.21, 11.08], [2.77, 19.37, 12.75], [0.92, 17.42, 13.34], [0.92, 17.26, 15.01], [0.92, 19.42, 15.23], [2.77, 17.56, 15.54], [0.92, 17.56, 17.36], [2.77, 15.69, 17.67], [2.77, 17.86, 17.89], [2.77, 17.69, 19.55], [0.92, 15.74, 20.15], [0.92, 15.89, 21.81], [0.92, 17.62, 22.06], [2.77, 15.6, 22.39], [0.91, 19.51, 24.3], [2.76, 17.49, 24.56], [2.75, 19.21, 24.81], [2.74, 19.36, 26.49], [2.95, 15.16, 39.56], [1.11, 18.26, 39.52], [2.95, 2.11, 39.03], [1.1, 14.48, 37.64], [2.95, 17.26, 37.6], [1.1, 0.53, 37.52], [1.1, 3.15, 36.17], [1.1, 16.29, 35.68], [2.94, 19.35, 35.62], [2.95, 2.21, 32.98], [2.95, 14.93, 32.87], [1.1, 18.37, 32.42], [1.1, 1.49, 31.1], [2.94, 4.24, 30.95], [2.94, 16.78, 30.94], [2.95, 19.4, 29.66], [1.1, 3.2, 29.05], [1.1, 16.18, 29.02], [1.1, 5.4, 39.56], [2.95, 8.51, 39.52], [1.1, 11.86, 39.03], [2.95, 4.73, 37.64], [1.1, 7.51, 37.6], [2.95, 10.28, 37.52], [2.95, 12.9, 36.17], [2.95, 6.54, 35.68], [1.1, 9.6, 35.62], [1.11, 11.87, 32.8], [1.1, 5.29, 32.81], [2.95, 8.63, 32.26], [2.96, 11.22, 30.87], [1.11, 14.03, 30.92], [1.12, 7.04, 30.79], [1.11, 9.64, 29.37], [2.95, 13.09, 28.97], [2.96, 6.27, 28.93]], "relaxed_positions_A": [[0.92, 0.11, 6.52], [0.92, 0.28, 8.18], [0.92, 2.02, 8.39], [2.76, 19.49, 8.72], [0.92, 3.9, 10.55], [2.76, 1.88, 10.85], [2.76, 3.61, 11.08], [2.77, 3.77, 12.75], [0.92, 1.82, 13.34], [0.92, 1.65, 15.01], [0.92, 3.82, 15.23], [2.77, 1.95, 15.54], [0.92, 1.95, 17.36], [2.77, 0.08, 17.67], [2.77, 2.25, 17.89], [2.77, 2.08, 19.55], [0.92, 0.13, 20.15], [0.92, 0.3, 21.81], [0.92, 2.03, 22.04], [2.77, 19.52, 22.35], [0.93, 3.9, 24.18], [2.77, 1.88, 24.49], [2.78, 3.63, 24.71], [2.8, 3.76, 26.38], [0.92, 4.01, 6.52], [0.92, 4.18, 8.18], [0.92, 5.92, 8.39], [2.76, 3.89, 8.72], [0.92, 7.8, 10.55], [2.76, 5.78, 10.85], [2.76, 7.51, 11.08], [2.77, 7.67, 12.75], [0.92, 5.72, 13.34], [0.92, 5.55, 15.01], [0.92, 7.72, 15.23], [2.77, 5.85, 15.54], [0.92, 5.85, 17.36], [2.77, 3.98, 17.67], [2.77, 6.15, 17.89], [2.77, 5.99, 19.55], [0.92, 4.04, 20.15], [0.93, 4.2, 21.81], [0.92, 5.93, 22.04], [2.77, 3.92, 22.36], [0.92, 7.78, 24.14], [2.77, 5.8, 24.57], [2.76, 7.56, 24.68], [2.75, 7.84, 26.34], [0.92, 7.92, 6.52], [0.92, 8.09, 8.18], [0.92, 9.82, 8.39], [2.76, 7.79, 8.72], [0.92, 11.71, 10.55], [2.76, 9.68, 10.85], [2.76, 11.41, 11.08], [2.77, 11.57, 12.75], [0.92, 9.62, 13.34], [0.92, 9.45, 15.01], [0.92, 11.62, 15.23], [2.77, 9.75, 15.54], [0.92, 9.75, 17.36], [2.77, 7.89, 17.67], [2.77, 10.05, 17.89], [2.77, 9.89, 19.55], [0.92, 7.94, 20.15], [0.92, 8.1, 21.81], [0.92, 9.83, 22.03], [2.76, 7.8, 22.34], [0.92, 11.69, 24.16], [2.76, 9.69, 24.39], [2.76, 11.42, 24.68], [2.75, 11.47, 26.36], [0.92, 11.82, 6.52], [0.92, 11.99, 8.18], [0.92, 13.72, 8.39], [2.76, 11.69, 8.72], [0.92, 15.61, 10.55], [2.76, 13.58, 10.85], [2.76, 15.31, 11.08], [2.77, 15.47, 12.75], [0.92, 13.52, 13.34], [0.92, 13.36, 15.01], [0.92, 15.52, 15.23], [2.77, 13.65, 15.54], [0.92, 13.66, 17.36], [2.77, 11.79, 17.67], [2.77, 13.95, 17.89], [2.77, 13.79, 19.55], [0.92, 11.84, 20.15], [0.92, 12.01, 21.81], [0.92, 13.74, 22.04], [2.76, 11.72, 22.34], [0.93, 15.58, 24.17], [2.77, 13.57, 24.54], [2.78, 15.33, 24.7], [2.8, 15.51, 26.37], [0.92, 15.72, 6.52], [0.92, 15.89, 8.18], [0.92, 17.62, 8.39], [2.76, 15.59, 8.72], [0.92, 0.0, 10.55], [2.76, 17.49, 10.85], [2.76, 19.21, 11.08], [2.77, 19.37, 12.75], [0.92, 17.42, 13.34], [0.92, 17.26, 15.01], [0.92, 19.42, 15.23], [2.77, 17.56, 15.54], [0.92, 17.56, 17.36], [2.77, 15.69, 17.67], [2.77, 17.86, 17.89], [2.77, 17.69, 19.55], [0.92, 15.74, 20.15], [0.93, 15.9, 21.81], [0.93, 17.63, 22.04], [2.77, 15.61, 22.35], [0.92, 19.49, 24.17], [2.77, 17.48, 24.5], [2.76, 19.23, 24.7], [2.75, 19.39, 26.37], [2.94, 14.93, 39.63], [1.1, 18.04, 39.58], [2.94, 1.88, 39.1], [1.09, 14.26, 37.71], [2.94, 17.04, 37.66], [1.09, 0.31, 37.59], [1.09, 2.92, 36.24], [1.09, 16.07, 35.75], [2.94, 19.13, 35.69], [2.93, 2.22, 33.07], [2.93, 15.0, 32.92], [1.08, 18.37, 32.46], [1.08, 1.48, 31.16], [2.93, 4.24, 31.03], [2.92, 16.81, 30.95], [2.93, 19.43, 29.7], [1.08, 3.22, 29.12], [1.08, 16.16, 29.02], [1.09, 5.18, 39.63], [2.94, 8.29, 39.58], [1.09, 11.64, 39.1], [2.94, 4.51, 37.71], [1.09, 7.28, 37.66], [2.94, 10.06, 37.59], [2.94, 12.68, 36.24], [2.94, 6.31, 35.75], [1.09, 9.37, 35.69], [1.1, 11.92, 32.92], [1.09, 5.32, 32.88], [2.94, 8.63, 32.32], [2.94, 11.24, 31.0], [1.09, 14.04, 31.0], [1.1, 7.06, 30.85], [1.1, 9.68, 29.5], [2.94, 13.09, 29.05], [2.94, 6.25, 28.97]], "largest_force_eV_per_A": 0.052}, "notes_on_the_results": {"warnings": ["The Fermi level has reached r²SCAN's own conduction band, whose carriers hold it back, so the barriers are less sure. The edges are read just behind the relaxed atoms."]}, "run_times": ["structure search with the learned potential PET-MAD and D3 (156 atoms): 425 s on 16 vCPUs (AMD EPYC).", "r²SCAN+rVV10 potentials and edges of a bulk crystal in our DFT code (16 atoms): 6 s on 16 vCPUs (AMD EPYC).", "HSE06 band edges of a bulk crystal in our DFT code (16 atoms): 13 s on 16 vCPUs (Intel Xeon).", "r²SCAN+rVV10 relaxation of a slab in our DFT code, 3 runs (36 to 156 atoms): 98 to 542 s each on 16 vCPUs (Intel Xeon).", "r²SCAN+rVV10 single point of a slab in our DFT code, 3 runs (36 to 156 atoms): 44 to 413 s each on 16 vCPUs (Intel Xeon)."]}